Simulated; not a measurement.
{"material": "P4/mbm RbAlF₄(001) on F-43m BeS(110)", "family": "junctions of semiconductors and insulators", "design": {"substrate": "BeS", "film": "RbAlF4", "fit": 1}, "method": "One abrupt interface between two stoichiometric slabs in vacuum, at 0 K, with the film strained to the substrate. Indices are on the axes of each space group's standard setting. Each crystal was relaxed beforehand in r²SCAN+rVV10 in VASP. The learned potential PET-MAD ranked its faces and endings, and with D3 chose the arrangement, and but for magnetic metals and some other magnets set the film's thinning and inner displacements and each slab's far face, which DFT holds as they are. r²SCAN+rVV10 in our DFT code (PAW, 480 eV, dipole correction) relaxed up to 6 Å on each side of the interface, and the same atoms of each slab alone, for up to three pairs of endings. The values are those of the pair with the highest work of separation less the cost of its two cuts, which is the potential's less what the bare slabs gain in DFT. Band edges are those of the unstrained bulk crystals in HSE06, plus any spin–orbit shift from r²SCAN in VASP, lined up by the atoms' potentials in each slab's middle, and followed to the interface along any field there.", "check_against_measurements": {"summary": "The valence offsets were compared with published measurements on 103 pairs, whatever face was measured, and the conduction offsets on 40, many of them derived from measured gaps. They were 0.91 and 0.93 eV off (root mean square). Half of the valence offsets were within 0.38 eV, but 19 missed by over 1 eV, and the worst by 3.9 eV. Sorted afterwards, those with a face that is said to be made neutral by a partly filled plane, or with a warning of a field, did no better than predicting no change, and those with a gap of over 6 eV were about 1.2 eV off. The work and the dipole are unchecked. About a fifth of the library was added after this comparison: most of its magnets, ordered alloys and semimetals, every crystal of over 24 atoms, and those with Pr, Nd or a noble gas.", "properties": {"valence offset": {"bar": "missed, with a mean error in a change of 0.92 eV, against a bar of 0.35 and 1.76 for predicting no change", "least_change_taken_as_resolved": "0.95 eV"}, "conduction offset": {"bar": "missed, with a mean error in a change of 0.70 eV, against a bar of 0.35 and 1.42 for predicting no change", "least_change_taken_as_resolved": "0.95 eV"}}}, "known_limit": "Our DFT code often warns that a k-mesh, which is shifted off Γ, lacks the crystal's symmetry. For 107 bulk crystals with that warning, the HSE06 gaps were within 0.1 eV of VASP's. Its effect on the slabs is untested.", "warnings": ["Nothing tests how far the two crystals would react in time, or whether this interface could be grown. Other faces, endings or oxygen contents can give very different values."], "caution": "Some of these results are doubtful; see the notes after them.", "substrate": {"formula": "BeS", "space_group": "F-43m", "lattice_lengths_A": [4.865, 4.865, 4.865], "face": "(110)", "cells_in_the_ending": 1, "outer_planes_before_relaxing": "BeS, BeS at 1.7 Å", "on_the_relaxed_bare_face": "each element's outermost atom lies at a depth of 0.0 Å for S and 0.5 Å for Be", "hse06_gap_eV": 4.08, "r2scan_rvv10_gap_without_spin_orbit_coupling_eV": 3.53, "spin_orbit_coupling_included": false, "bare_ionisation_energy_eV": 7.18, "bare_electron_affinity_eV": 3.1}, "film": {"formula": "RbAlF4", "space_group": "P4/mbm", "lattice_lengths_A": [5.074, 5.074, 6.233], "face": "(001)", "cells_in_the_ending": 1, "outer_planes_before_relaxing": "Rb, F₂ at 1.4 Å (the cut goes through a plane of Rb₂, and leaves it partly filled, with Rb)", "on_the_relaxed_bare_face": "each element's outermost atom lies at a depth of 0.0 Å for Rb, 0.8 Å for F and 2.6 Å for Al", "note": "The lattice lengths are the unstrained crystal's, and the bare levels the strained film's.", "hse06_gap_eV": 9.66, "r2scan_rvv10_gap_without_spin_orbit_coupling_eV": 8.23, "spin_orbit_coupling_included": true, "bare_ionisation_energy_eV": 7.19, "bare_electron_affinity_eV": -2.47}, "fit": "2 cells of RbAlF₄(001) on 3 of BeS(110), with [100] along [001], in 50.2 Å² and 138 atoms; the film is strained by +1.7% and −4.1% in the plane and +1.0% along its normal", "values": {"valence_offset_eV": -0.53, "conduction_offset_eV": 5.05, "work_of_separation_J_per_m2": 0.15, "shortest_distance_across_A": 3.42, "interface_dipole_eV": -0.51, "alignment": "straddling (type I), with the lower conduction edge in BeS and the higher valence edge in BeS"}, "standard_errors": {}, "definitions": {"valence_offset_eV": "The film's valence edge less the substrate's.", "conduction_offset_eV": "The film's conduction edge less the substrate's.", "work_of_separation_J_per_m2": "The energy to part the interface into two relaxed slabs, with the film still strained.", "shortest_distance_across_A": "The shortest distance between an atom of the substrate and one of the film.", "interface_dipole_eV": "How far joining raises the film's levels against the substrate's, from where a common vacuum level puts them."}, "search": ["the learned potential PET-MAD, with D3's dispersion, relaxed 32 placings, and has a work of separation of 0.25 J/m² for this one", "BeS ends, before relaxing and in one cell of its face, in BeS, BeS at 1.7 Å", "RbAlF₄ ends, before relaxing and in one cell of its face, in Rb, F₂ at 1.4 Å (the cut goes through a plane of Rb₂, and leaves it partly filled, with Rb)"], "other_endings": [], "bonding": "shortest distance across 3.42 Å (Rb–S, the film's atom first); contacts within 1.17 times their covalent radii and 0.7 Å of both atoms' shortest: Rb–S 6.0 per nm² at 3.42–3.79 Å, Rb–Be 2.0 per nm² at 3.58 Å", "structure": {"cell_A": [[0.0, 4.865, 0.0], [-10.32, 0.0, 0.0], [0.0, 0.0, 51.2]], "symbols": "Be S Be S Be S Be S Be S Be S Be S Be S Be S Be S Be S Be S Be S Be S Be S Be S Be S Be S Be S Be S Be S Be S Be S Be S Be S Be S Be S Be S Be S Be S Be S Be S Be S Rb F F Al Al F F F F F F Rb Rb F F Al Al F F F F F F Rb Rb F F Al Al F F F F F F Rb Rb F F Al Al F F F F F F Rb Rb F F Al Al F F F F F F Rb Rb F F Al Al F F F F F F Rb", "substrate_atoms": 66, "positions_from_the_learned_potential_A": [[-6.88, 4.53, 7.2], [-5.16, 3.59, 6.71], [-5.16, 2.43, 8.46], [-6.88, 1.22, 8.51], [-6.88, 4.86, 10.24], [-5.16, 3.64, 10.21], [-5.16, 2.43, 11.94], [-6.88, 1.22, 11.94], [-6.88, 0.0, 13.66], [-5.16, 3.65, 13.66], [-5.16, 2.43, 15.38], [-6.88, 1.22, 15.38], [-6.88, 0.0, 17.1], [-5.16, 3.65, 17.1], [-5.16, 2.43, 18.82], [-6.88, 1.22, 18.82], [-6.88, 0.0, 20.5], [-5.16, 3.65, 20.54], [-5.16, 2.45, 22.28], [-6.88, 1.23, 22.24], [-6.89, 4.5, 23.51], [-5.16, 3.6, 24.04], [-3.44, 4.53, 7.2], [-1.72, 3.59, 6.71], [-1.72, 2.43, 8.46], [-3.44, 1.22, 8.51], [-3.44, 4.86, 10.24], [-1.72, 3.64, 10.21], [-1.72, 2.43, 11.94], [-3.44, 1.22, 11.94], [-3.44, 0.0, 13.66], [-1.72, 3.65, 13.66], [-1.72, 2.43, 15.38], [-3.44, 1.22, 15.38], [-3.44, 0.0, 17.1], [-1.72, 3.65, 17.1], [-1.72, 2.43, 18.82], [-3.44, 1.22, 18.82], [-3.44, 0.0, 20.5], [-1.72, 3.65, 20.54], [-1.72, 2.45, 22.27], [-3.44, 1.24, 22.24], [-3.46, 4.54, 23.54], [-1.72, 3.63, 24.02], [-0.0, 4.53, 7.2], [-8.6, 3.59, 6.71], [-8.6, 2.43, 8.46], [-10.32, 1.22, 8.51], [-10.32, 4.86, 10.24], [-8.6, 3.64, 10.21], [-8.6, 2.43, 11.94], [0.0, 1.22, 11.94], [-10.32, 0.0, 13.66], [-8.6, 3.65, 13.66], [-8.6, 2.43, 15.38], [-10.32, 1.22, 15.38], [-10.32, 0.0, 17.1], [-8.6, 3.65, 17.1], [-8.6, 2.43, 18.82], [-10.32, 1.22, 18.82], [-10.32, 0.0, 20.5], [-8.6, 3.65, 20.54], [-8.6, 2.44, 22.28], [-0.0, 1.23, 22.25], [-10.3, 4.53, 23.54], [-8.6, 3.59, 24.05], [-9.27, 3.81, 44.49], [-1.53, 3.81, 43.64], [-9.27, 1.38, 43.61], [-1.53, 3.81, 41.86], [-9.27, 1.38, 41.84], [-10.28, 2.89, 41.85], [-8.27, 4.74, 41.86], [-7.71, 2.31, 41.85], [-0.51, 0.44, 41.84], [-1.53, 3.81, 40.09], [-9.27, 1.38, 40.07], [-9.26, 3.81, 38.68], [-1.52, 1.38, 38.68], [-1.52, 3.81, 37.3], [-9.26, 1.38, 37.3], [-1.52, 3.81, 35.53], [-9.26, 1.38, 35.53], [-10.28, 2.88, 35.53], [-8.25, 4.74, 35.53], [-7.69, 2.31, 35.53], [-0.51, 0.45, 35.53], [-1.53, 3.81, 33.76], [-9.26, 1.38, 33.76], [-9.26, 3.81, 32.38], [-1.52, 1.38, 32.38], [-1.5, 3.77, 31.04], [-9.3, 1.43, 31.03], [-1.55, 3.81, 29.26], [-9.28, 1.37, 29.24], [-10.31, 2.85, 29.2], [-8.27, 4.73, 29.39], [-7.71, 2.3, 29.24], [-0.54, 0.44, 29.3], [-1.61, 3.86, 27.51], [-9.26, 1.29, 27.48], [-1.51, 1.42, 26.59], [-4.11, 3.81, 44.49], [-6.69, 3.81, 43.64], [-4.12, 1.38, 43.61], [-6.69, 3.81, 41.86], [-4.11, 1.38, 41.84], [-5.12, 2.89, 41.85], [-3.11, 4.74, 41.86], [-2.55, 2.31, 41.85], [-5.67, 0.44, 41.84], [-6.69, 3.81, 40.09], [-4.11, 1.38, 40.07], [-4.1, 3.81, 38.68], [-6.68, 1.38, 38.68], [-6.68, 3.81, 37.3], [-4.11, 1.38, 37.3], [-6.68, 3.81, 35.53], [-4.1, 1.38, 35.53], [-5.12, 2.88, 35.53], [-3.09, 4.74, 35.53], [-2.53, 2.31, 35.53], [-5.67, 0.45, 35.53], [-6.69, 3.81, 33.76], [-4.1, 1.38, 33.76], [-4.1, 3.81, 32.38], [-6.68, 1.38, 32.38], [-6.65, 3.76, 31.03], [-4.15, 1.43, 31.02], [-6.71, 3.81, 29.25], [-4.13, 1.37, 29.23], [-5.16, 2.86, 29.18], [-3.11, 4.74, 29.38], [-2.55, 2.3, 29.26], [-5.7, 0.44, 29.3], [-6.78, 3.89, 27.5], [-4.09, 1.28, 27.48], [-6.68, 1.47, 26.53]], "relaxed_positions_A": [[-6.88, 4.53, 7.2], [-5.16, 3.59, 6.71], [-5.16, 2.43, 8.46], [-6.88, 1.22, 8.51], [-6.88, 4.86, 10.24], [-5.16, 3.64, 10.21], [-5.16, 2.43, 11.94], [-6.88, 1.22, 11.94], [-6.88, 0.0, 13.66], [-5.16, 3.65, 13.66], [-5.16, 2.43, 15.38], [-6.88, 1.22, 15.38], [-6.88, 0.0, 17.1], [-5.16, 3.65, 17.1], [-5.16, 2.43, 18.82], [-6.88, 1.22, 18.82], [-6.88, -0.01, 20.52], [-5.16, 3.64, 20.54], [-5.16, 2.44, 22.32], [-6.88, 1.21, 22.26], [-6.89, 4.52, 23.57], [-5.16, 3.59, 24.06], [-3.44, 4.53, 7.2], [-1.72, 3.59, 6.71], [-1.72, 2.43, 8.46], [-3.44, 1.22, 8.51], [-3.44, 4.86, 10.24], [-1.72, 3.64, 10.21], [-1.72, 2.43, 11.94], [-3.44, 1.22, 11.94], [-3.44, 0.0, 13.66], [-1.72, 3.65, 13.66], [-1.72, 2.43, 15.38], [-3.44, 1.22, 15.38], [-3.44, 0.0, 17.1], [-1.72, 3.65, 17.1], [-1.72, 2.43, 18.82], [-3.44, 1.22, 18.82], [-3.44, -0.0, 20.52], [-1.72, 3.64, 20.54], [-1.72, 2.44, 22.3], [-3.44, 1.22, 22.26], [-3.45, 4.55, 23.61], [-1.72, 3.61, 24.04], [-0.0, 4.53, 7.2], [-8.6, 3.59, 6.71], [-8.6, 2.43, 8.46], [-10.32, 1.22, 8.51], [-10.32, 4.86, 10.24], [-8.6, 3.64, 10.21], [-8.6, 2.43, 11.94], [0.0, 1.22, 11.94], [-10.32, 0.0, 13.66], [-8.6, 3.65, 13.66], [-8.6, 2.43, 15.38], [-10.32, 1.22, 15.38], [-10.32, 0.0, 17.1], [-8.6, 3.65, 17.1], [-8.6, 2.43, 18.82], [-10.32, 1.22, 18.82], [-10.32, -0.0, 20.52], [-8.6, 3.64, 20.54], [-8.6, 2.44, 22.32], [0.0, 1.22, 22.26], [-10.3, 4.54, 23.6], [-8.6, 3.58, 24.07], [-9.27, 3.83, 44.52], [-1.54, 3.84, 43.66], [-9.28, 1.4, 43.64], [-1.54, 3.83, 41.89], [-9.28, 1.4, 41.86], [-10.28, 2.91, 41.88], [-8.27, 4.76, 41.88], [-7.72, 2.34, 41.87], [-0.52, 0.46, 41.87], [-1.54, 3.83, 40.12], [-9.27, 1.4, 40.1], [-9.27, 3.83, 38.7], [-1.53, 1.4, 38.7], [-1.53, 3.84, 37.32], [-9.27, 1.4, 37.32], [-1.53, 3.83, 35.55], [-9.27, 1.4, 35.55], [-10.28, 2.9, 35.55], [-8.25, 4.77, 35.55], [-7.7, 2.33, 35.56], [-0.52, 0.47, 35.55], [-1.53, 3.83, 33.78], [-9.27, 1.4, 33.78], [-9.27, 3.83, 32.4], [-1.53, 1.4, 32.4], [-1.47, 3.77, 31.03], [-9.32, 1.47, 31.01], [-1.56, 3.82, 29.27], [-9.28, 1.38, 29.24], [-10.32, 2.86, 29.13], [-8.28, 4.75, 29.41], [-7.71, 2.31, 29.23], [-0.54, 0.45, 29.27], [-1.66, 3.89, 27.51], [-9.22, 1.27, 27.48], [-1.47, 1.46, 26.68], [-4.11, 3.83, 44.52], [-6.69, 3.84, 43.66], [-4.12, 1.4, 43.64], [-6.7, 3.83, 41.89], [-4.12, 1.4, 41.86], [-5.12, 2.91, 41.88], [-3.11, 4.76, 41.88], [-2.56, 2.34, 41.87], [-5.68, 0.46, 41.87], [-6.7, 3.83, 40.12], [-4.11, 1.4, 40.1], [-4.11, 3.83, 38.7], [-6.69, 1.4, 38.7], [-6.69, 3.84, 37.32], [-4.11, 1.4, 37.32], [-6.69, 3.83, 35.55], [-4.11, 1.4, 35.55], [-5.12, 2.9, 35.55], [-3.09, 4.77, 35.55], [-2.54, 2.33, 35.56], [-5.68, 0.47, 35.55], [-6.69, 3.83, 33.78], [-4.11, 1.4, 33.78], [-4.11, 3.83, 32.4], [-6.69, 1.4, 32.4], [-6.62, 3.77, 31.02], [-4.18, 1.47, 31.0], [-6.71, 3.82, 29.26], [-4.13, 1.38, 29.23], [-5.16, 2.87, 29.11], [-3.12, 4.75, 29.41], [-2.56, 2.31, 29.25], [-5.71, 0.46, 29.26], [-6.82, 3.91, 27.49], [-4.07, 1.27, 27.47], [-6.64, 1.49, 26.63]], "largest_force_eV_per_A": 0.015}, "notes_on_the_results": {"warnings": ["RbAlF₄'s bare levels, and so the dipole, are those of its partly filled plane, and may be far from a real surface's. So may the line-up, where the crystals hardly bond."]}, "run_times": ["structure search with the learned potential PET-MAD and D3 (138 atoms): 203 s on 16 vCPUs (Intel Xeon).", "r²SCAN+rVV10 potentials and edges of a bulk crystal in our DFT code, 2 runs (2 to 12 atoms): 4 to 7 s each on 16 vCPUs (AMD EPYC).", "HSE06 band edges of a bulk crystal in our DFT code, 2 runs (2 to 12 atoms): 6 to 9 s each on 16 vCPUs (AMD EPYC).", "r²SCAN+rVV10 relaxation of a slab in our DFT code, 3 runs (66 to 138 atoms): 41 to 477 s each on 16 vCPUs (Intel Xeon).", "r²SCAN+rVV10 single point of a slab in our DFT code, 3 runs (66 to 138 atoms): 24 to 171 s each on 16 vCPUs (AMD EPYC, Intel Xeon)."]}